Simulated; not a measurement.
{"property": "how strain changes a point defect's energies", "host": "zinc-blende ZnTe", "formula": "ZnTe", "defect": "P on a site of Te paired with an interstitial H", "symbol": "P_Te–H_i", "method": "Plane-wave PAW DFT, in a supercell of 256 sites with one k-point away from Γ, Gaussian smearing of 0.01 eV and no symmetry, at 0 K and without vibrations, dispersion or spin–orbit coupling. Each charge starts from its own lowest site, structure and spin, which a search of many sites, rebonded shapes and random moves had found in r²SCAN and HSE06, without strain and with an older build. Other low shapes or spins were tried again here, and any that came lower was taken. HSE06 relaxed the atoms to 0.005 eV/Å without strain, and to 0.01 at each strain of the series. DD-r²SCAN and r²SCAN each moved the atoms again, without strain. Each method has its own lattice and elastic constants, and its cutoff's middle is 510 eV in HSE06, 570 eV in DD-r²SCAN and 570 eV in r²SCAN. DD-r²SCAN is a dielectric-dependent global hybrid on r²SCAN, whose 12.7% of exact exchange is the inverse of r²SCAN's optical permittivity. G₀W₀ gives only the slope of the host's gap, on r²SCAN's orbitals and lattice and among 6×6×6 k-points. Each relaxed cell was searched for lower electronic states. A strained one starts from the unstrained structure and magnetic order, so another form may come lower under strain. Dipoles come from the stress less the perfect supercell's, averaged over the defect's own symmetry. Charged formation energies have Kumagai and Oba's correction, with r²SCAN's static permittivity and its slope in the strain. Their dipoles take the band edge's own slope, in place of the program's estimated offset.", "known_error": "Against measurements, and as a share of their mean size, HSE06 missed the volumes of 12 dopants in Si, Ge, GaAs and diamond by 20% on average, the pressure shifts of 16 levels in Si, Ge, GaAs and InP by 19%, and the traceless dipoles of 6 defects in Si and diamond by 26%, with every clear sign right. Most of those levels' shifts are largely the band's own. No other host was checked, and so no oxide or nitride.", "definitions": "Strain and stress are positive in tension. The conventional cell's a lies along x and its b in the plane of x and y, and tensors are listed as xx, yy, zz, yz, xz and xy. The elastic dipole is minus the formation energy's slope in the strain, with the atoms' chemical potentials fixed. The relaxation volume is that energy's slope in the pressure, where 1 Å³ is 6.24 meV/GPa. It's the crystal's change of volume at a fixed number of sites. An atom's listed neighbours are only its nearest, and may leave out bonds that are over about a tenth longer. A charged defect's values depend on where its electrons go, and have the Fermi level tied to the valence band's top unless they name the conduction band. Where a strain splits either edge, dipoles and slopes take its mean, while the series takes the highest valence state and the lowest conduction one. Under biaxial strain the crystal is a film on the named plane with a free face, and under uniaxial stress a bar along the named direction with free sides, both by linear elasticity. Slopes are for the printed orientation under each equivalent plane or direction. The series takes at each sign the one that lowers the energy most, as if the defect could turn. Each charge is oriented and turned by itself, so the difference of two charges' printed slopes needn't be a level's.", "notes": ["At the charge -2: In the search this pair lay above its separated parts at every Fermi level, so it isn't bound, and would last only while they can't move."], "host_crystal": {"space_group": "F-43m", "a_b_c_Å": {"HSE06": [6.146, 6.146, 6.146], "DD-r²SCAN": [6.111, 6.111, 6.111], "r²SCAN": [6.114, 6.114, 6.114]}, "volume_per_atom_Å3": {"HSE06": 29.02, "DD-r²SCAN": 28.53, "r²SCAN": 28.57}, "bulk_modulus_GPa": {"HSE06": 48, "DD-r²SCAN": 51, "r²SCAN": 50}, "elastic_constants_in_HSE06_GPa": {"C11": 69, "C12": 37, "C44": 32}, "band_gap_eV": {"HSE06": 2.16, "DD-r²SCAN": 2.5, "r²SCAN": 1.8}, "gap_under_pressure_meV_per_GPa": {"HSE06": 109.3, "DD-r²SCAN": 105.5, "r²SCAN": 100.9, "G₀W₀": 112.7}, "dipole_to_add_per_unit_charge_for_the_conduction_band_in_HSE06_eV": [5.2, 5.2, 5.2, 0.0, 0.0, 0.0]}, "states": [{"charge": 0, "net_spin_μB": 0, "structure_in_HSE06": {"point_group_within_0.04_Å": "3m", "in_words": "One P has 1 H at 1.43 Å and 3 Zn at 2.36 Å, and lies 0.34 Å from a site of Te, which in the perfect crystal has 4 neighbours at a mean 2.66 Å. One H lies between the sites, with 1 P at 1.43 Å. The host's other largest moves are Zn by 0.55 Å.", "nearest_atoms_Å": ["P 0.41 -0.41 0.41", "H -0.41 0.41 -0.41", "Zn -1.64 1.64 -1.64", "Zn -1.16 -1.67 1.66", "Zn 1.66 1.15 1.66", "Zn 1.66 -1.66 -1.16"]}, "Bader_charges_and_volumes_in_HSE06": "P -0.16 e and 26.2 Å³; H -0.53 e and 9.7 Å³; the perfect host's Te -0.64 e and 41.0 Å³; the perfect host's Zn +0.64 e and 17.0 Å³", "elastic_dipole_eV": {"HSE06": [-1.1, -1.1, -1.1, -1.0, 1.0, -1.0], "DD-r²SCAN": [-1.4, -1.4, -1.4, -0.9, 0.9, -0.9], "r²SCAN": [-1.5, -1.5, -1.5, -0.9, 0.9, -0.9]}, "relaxation_volume_Å3": {"HSE06": -3.5, "DD-r²SCAN": -4.3, "r²SCAN": -4.8}, "slopes_of_the_formation_energy": {"meV_per_%_of_biaxial_strain": {"(0 0 1), (0 1 0), (1 0 0)": {"HSE06": 10, "DD-r²SCAN": 12, "r²SCAN": 14}}, "meV_per_%_of_strain_under_uniaxial_stress": {"[1 1 0], [1 0 -1], [0 1 1]": {"HSE06": 15, "DD-r²SCAN": 15, "r²SCAN": 15}, "[1 -1 0], [0 1 -1], [1 0 1]": {"HSE06": -5, "DD-r²SCAN": -3, "r²SCAN": -2}}}}, {"charge": -2, "net_spin_μB": 0, "structure_in_HSE06": {"point_group_within_0.04_Å": "1", "in_words": "One P has 4 Zn at 2.32 to 2.34 Å, and lies on a site of Te, which in the perfect crystal has 4 neighbours at a mean 2.66 Å. One H lies between the sites, with 2 Zn at 1.71 to 1.76 Å. One Zn has 1 H at 1.76 Å, 1 P at 2.33 Å and 2 Te at 2.71 to 2.73 Å, and lies 0.91 Å from a site of Zn, which in the perfect crystal has 4 neighbours at a mean 2.66 Å. The host's other largest moves are Zn by 0.94 Å, Zn by 0.31 Å and Zn by 0.31 Å.", "nearest_atoms_Å": ["P 0.36 -1.66 0.37", "Zn -0.62 0.21 -0.62", "H 0.26 1.45 0.25", "Zn 1.29 2.42 -0.71", "Zn -1.07 -2.96 1.66", "Zn 1.65 -2.96 -1.05", "Zn 1.73 -0.33 1.73", "Te -2.81 1.47 0.34", "Te 0.26 1.40 -2.92"]}, "Bader_charges_and_volumes_in_HSE06": "P -0.92 e and 29.4 Å³; H -0.47 e and 7.1 Å³; Zn +0.72 e and 15.5 Å³", "elastic_dipole_eV": {"HSE06": [-3.7, -4.6, -3.3, 0.0, 0.4, -0.6], "DD-r²SCAN": [-3.9, -4.8, -3.4, 0.0, 0.4, -0.6], "r²SCAN": [-4.1, -5.0, -3.6, 0.0, 0.4, -0.6]}, "relaxation_volume_Å3": {"HSE06": -13.0, "DD-r²SCAN": -12.8, "r²SCAN": -13.6}, "relaxation_volume_with_the_Fermi_level_at_the_conduction_band_Å3": {"HSE06": -48.1, "DD-r²SCAN": -46.6, "r²SCAN": -46.0}, "slopes_of_the_formation_energy": {"meV_per_%_of_biaxial_strain": {"(0 0 1)": {"HSE06": 48, "DD-r²SCAN": 50, "r²SCAN": 52}, "(0 1 0)": {"HSE06": 21, "DD-r²SCAN": 21, "r²SCAN": 22}, "(1 0 0)": {"HSE06": 39, "DD-r²SCAN": 40, "r²SCAN": 42}}, "meV_per_%_of_strain_under_uniaxial_stress": {"[1 1 0]": {"HSE06": 30, "DD-r²SCAN": 31, "r²SCAN": 32}, "[1 -1 0]": {"HSE06": 18, "DD-r²SCAN": 19, "r²SCAN": 20}, "[1 0 -1]": {"HSE06": 14, "DD-r²SCAN": 14, "r²SCAN": 15}, "[0 1 1], [0 1 -1]": {"HSE06": 19, "DD-r²SCAN": 20, "r²SCAN": 21}, "[1 0 1]": {"HSE06": 6, "DD-r²SCAN": 6, "r²SCAN": 7}}}}], "levels": [{"transition": "(0/-2)", "above_the_valence_band_eV": {"HSE06": 1.96, "DD-r²SCAN": 1.97, "r²SCAN": 1.58}, "growth_of_its_distance_from_the_valence_band_meV_per_GPa": {"HSE06": -30, "DD-r²SCAN": -26, "r²SCAN": -28}, "growth_of_its_distance_from_the_conduction_band_meV_per_GPa": {"HSE06": 139, "DD-r²SCAN": 132, "r²SCAN": 129}}], "agreement_of_the_methods": "Each of the defect's volumes and slopes has 3 methods. Of the 14 that aren't close to zero, they agree on every sign, and their range is a median 8% of the largest size. They agree on the order of the charges' volumes.", "series_in_HSE06": {"hydrostatic_pressure": {"volume_change_%": [-1.5, 0.0, 1.5], "pressure_GPa": [0.74, 0.0, -0.69], "band_gap_eV": [2.236, 2.157, 2.08], "charge_0": {"change_in_formation_energy_meV": [-17, 0, 14], "mean_distance_from_P_to_its_1_nearest_H_Å": [1.426, 1.428, 1.428], "mean_distance_from_H_to_its_1_nearest_P_Å": [1.426, 1.428, 1.428]}, "charge_-2": {"change_in_formation_energy_meV": [-63, 0, 53], "mean_distance_from_P_to_its_4_nearest_Zn_Å": [2.32, 2.329, 2.338], "mean_distance_from_H_to_its_2_nearest_Zn_Å": [1.734, 1.732, 1.73]}, "(0/-2)_above_the_valence_band_eV": [1.942, 1.965, 1.984]}, "biaxial_strain_on_(0 0 1)_unless_another_is_named": {"strain_%": [-2.0, -1.0, 0.0, 1.0, 2.0], "stress_GPa": [-1.42, -0.68, 0.0, 0.64, 1.24], "volume_change_per_unit_strain": 0.93, "band_gap_eV": [2.188, 2.176, 2.157, 2.056, 1.958], "rise_of_the_valence_top_beyond_its_mean_slope_meV": [60, 28, 0, 51, 98], "what_spin–orbit_coupling_would_add_to_that_rise_meV": [3, 1, 0, -24, -44], "charge_0": {"change_in_formation_energy_meV": [-28, -12, 0, 8, 12], "mean_distance_from_P_to_its_1_nearest_H_Å": [1.427, 1.427, 1.428, 1.427, 1.428], "mean_distance_from_H_to_its_1_nearest_P_Å": [1.427, 1.427, 1.428, 1.427, 1.428]}, "charge_-2": {"plane": ["(0 0 1)", "(0 0 1)", null, "(0 1 0)", "(0 1 0)"], "change_in_formation_energy_meV": [-219, -106, 0, -83, -159], "mean_distance_from_P_to_its_4_nearest_Zn_Å": [2.317, 2.323, 2.329, 2.333, 2.336], "mean_distance_from_H_to_its_2_nearest_Zn_Å": [1.727, 1.73, 1.732, 1.728, 1.725]}, "(0/-2)_above_the_valence_band_eV": [1.869, 1.918, 1.965, 1.919, 1.879]}, "uniaxial_stress_along_[1 1 0]_unless_another_is_named": {"strain_%": [-1.0, 0.0, 1.0], "stress_GPa": [-0.67, 0.0, 0.64], "volume_change_per_unit_strain": 0.46, "band_gap_eV": [2.131, 2.157, 2.107], "rise_of_the_valence_top_beyond_its_mean_slope_meV": [48, 0, 25], "what_spin–orbit_coupling_would_add_to_that_rise_meV": [-22, 0, -3], "charge_0": {"direction": ["[1 1 0]", null, "[1 -1 0]"], "change_in_formation_energy_meV": [-15, 0, -8], "mean_distance_from_P_to_its_1_nearest_H_Å": [1.428, 1.428, 1.428], "mean_distance_from_H_to_its_1_nearest_P_Å": [1.428, 1.428, 1.428]}, "charge_-2": {"direction": ["[1 1 0]", null, "[1 0 1]"], "change_in_formation_energy_meV": [-128, 0, -46], "mean_distance_from_P_to_its_4_nearest_Zn_Å": [2.326, 2.329, 2.33], "mean_distance_from_H_to_its_2_nearest_Zn_Å": [1.729, 1.732, 1.73]}, "(0/-2)_above_the_valence_band_eV": [1.908, 1.965, 1.945]}}, "run_times": ["r²SCAN relaxation and search for lower states of the perfect supercell, in the DFT code (256 atoms): 479 s on 32 vCPUs (AMD EPYC).", "r²SCAN relaxation, in the DFT code, 4 runs (257 atoms): 319 to 975 s each on 32 vCPUs (AMD EPYC 9755, Intel Xeon 6975P-C).", "HSE06 relaxation and search for lower states of the perfect supercell, in the DFT code (256 atoms): 156 s on one H200.", "HSE06 relaxation and search for lower states, in the DFT code, 2 runs (257 atoms): 175 to 192 s each on one H100.", "HSE06 relaxations and searches for lower states under strain of the perfect supercell, in the DFT code, 6 runs (256 atoms): 285 to 548 s each on one H200.", "HSE06 relaxations and searches for lower states under strain, in the DFT code, 2 runs (257 atoms): 1,372 to 1,431 s each on one H100.", "DD-r²SCAN relaxation and search for lower states of the perfect supercell, in the DFT code (256 atoms): 215 s on one H200.", "DD-r²SCAN relaxation and search for lower states, in the DFT code, 2 runs (257 atoms): 247 s each on one H100.", "r²SCAN relaxation and search for lower states, in the DFT code, 2 runs (257 atoms): 815 to 1,042 s each on 32 vCPUs (AMD EPYC 9755, Intel Xeon 6975P-C)."]}